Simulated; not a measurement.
{"property": "how strain changes a point defect's energies", "host": "α-quartz", "formula": "SiO2", "defect": "B on a site of Si", "symbol": "B_Si", "method": "Plane-wave PAW DFT, in a supercell of 144 sites with one k-point away from Γ, Gaussian smearing of 0.01 eV and no symmetry, at 0 K and without vibrations, dispersion or spin–orbit coupling. Each charge starts from its own lowest site, structure and spin, which a search of many sites, rebonded shapes and random moves had found in r²SCAN and HSE06, without strain and with an older build. HSE06 relaxed the atoms to 0.005 eV/Å without strain, and to 0.01 at each strain of the series. DD-r²SCAN and r²SCAN each moved the atoms again, without strain. Each method has its own lattice and elastic constants, and its cutoff's middle is 510 eV in HSE06, 570 eV in DD-r²SCAN and 570 eV in r²SCAN. DD-r²SCAN is a dielectric-dependent global hybrid on r²SCAN, whose 41.7% of exact exchange is the inverse of r²SCAN's optical permittivity. G₀W₀ gives only the slope of the host's gap, on r²SCAN's orbitals and lattice and among 4×4×2 k-points, and warned that its gap or screening isn't converged. Each relaxed cell was searched for lower electronic states, with an open shell's net spin held. A strained one starts from the unstrained structure and magnetic order, so another form may come lower under strain. Dipoles come from the stress less the perfect supercell's, averaged over the defect's own symmetry. Charged formation energies have Kumagai and Oba's correction, with r²SCAN's static permittivity and its slope in the strain. Their dipoles take the band edge's own slope, in place of the program's estimated offset.", "known_error": "Against measurements, and as a share of their mean size, HSE06 missed the volumes of 12 dopants in Si, Ge, GaAs and diamond by 20% on average, the pressure shifts of 16 levels in Si, Ge, GaAs and InP by 19%, and the traceless dipoles of 6 defects in Si and diamond by 26%, with every clear sign right. Most of those levels' shifts are largely the band's own. No other host was checked, and so no oxide or nitride.", "definitions": "Strain and stress are positive in tension. The conventional cell's a lies along x and its b in the plane of x and y, and tensors are listed as xx, yy, zz, yz, xz and xy. The elastic dipole is minus the formation energy's slope in the strain, with the atoms' chemical potentials fixed. The relaxation volume is that energy's slope in the pressure, where 1 Å³ is 6.24 meV/GPa. It's the crystal's change of volume at a fixed number of sites. An atom's listed neighbours are only its nearest, and may leave out bonds that are over about a tenth longer. A charged defect's values depend on where its electrons go, and have the Fermi level tied to the valence band's top unless they name the conduction band. Where a strain splits either edge, dipoles and slopes take its mean, while the series takes the highest valence state and the lowest conduction one. Under biaxial strain the crystal is a film on the named plane with a free face, and under uniaxial stress a bar along the named direction with free sides, both by linear elasticity. Slopes are for the printed orientation under each equivalent plane or direction. The series takes at each sign the one that lowers the energy most, as if the defect could turn. Each charge is oriented and turned by itself, so the difference of two charges' printed slopes needn't be a level's. The values hold only for the printed form and its copies under the host's symmetry. Any form on an unlike site or along an unlike bond wasn't strained, though it can lie close in energy and have slopes of the other sign.", "notes": ["In this host relaxation volumes, and the slopes that follow from them, can depend on the supercell's size. In r²SCAN a larger supercell changed 5 of 14 tested states' relaxation volumes in this host by 12 to 26%.", "A charged state's volume from the pressure series' energies is rough in this host. A level that involves a strongly relaxed state can depend on the cell. ", "By the search it can also take the charge +1, at which it wasn't strained.", "All the methods share a supercell and k-point that needn't have the host's symmetry. Where an unpaired electron has nearly equal orbitals to choose from, that can pick one or turn the dipole."], "host_crystal": {"space_group": "P3_221", "a_b_c_Å": {"HSE06": [4.982, 4.982, 5.467], "DD-r²SCAN": [4.904, 4.904, 5.392], "r²SCAN": [4.919, 4.919, 5.416]}, "volume_per_atom_Å3": {"HSE06": 13.06, "DD-r²SCAN": 12.48, "r²SCAN": 12.61}, "bulk_modulus_GPa": {"HSE06": 32, "DD-r²SCAN": 36, "r²SCAN": 38}, "elastic_constants_in_HSE06_GPa": {"C11": 87, "C12": -3, "C13": 7, "C14": 20, "C24": -20, "C33": 94, "C44": 55, "C56": 20, "C66": 45}, "band_gap_eV": {"HSE06": 7.7, "DD-r²SCAN": 10.63, "r²SCAN": 6.61}, "gap_under_pressure_meV_per_GPa": {"HSE06": 105.0, "DD-r²SCAN": 129.0, "r²SCAN": 93.1, "G₀W₀": 77.2}, "dipole_to_add_per_unit_charge_for_the_conduction_band_in_HSE06_eV": [3.5, 3.5, 3.0, 0.0, 0.0, 0.0]}, "states": [{"charge": 0, "net_spin_μB": 1, "structure_in_HSE06": {"point_group_within_0.04_Å": "1", "in_words": "One B has 3 O at 1.37 Å, and lies 0.63 Å from a site of Si, which in the perfect crystal has 4 neighbours at a mean 1.61 Å. The largest moments, in μB, are 0.87 on O.", "nearest_atoms_Å": ["B 0.00 0.00 0.00", "O -0.59 -0.77 -0.96", "O 1.07 -0.43 0.74", "O -0.59 1.19 0.32", "O 1.44 0.95 -1.74"]}, "Bader_charges_and_volumes_in_HSE06": "B +2.46 e and 1.4 Å³; the perfect host's O -1.68 e and 18.2 Å³; the perfect host's Si +3.35 e and 2.7 Å³", "elastic_dipole_eV": {"HSE06": [-0.9, -1.5, -1.2, -2.2, -1.6, 2.1], "DD-r²SCAN": [-1.0, -1.8, -1.3, -2.2, -1.8, 1.7], "r²SCAN": [-0.7, -1.9, -1.4, -1.6, -1.9, 1.4]}, "relaxation_volume_Å3": {"HSE06": -5.9, "DD-r²SCAN": -6.0, "r²SCAN": -5.6}, "slopes_of_the_formation_energy": {"meV_per_%_of_biaxial_strain": {"(0 0 1)": {"HSE06": 22, "DD-r²SCAN": 25, "r²SCAN": 23}}, "meV_per_%_of_strain_under_uniaxial_stress": {"[1 0 0]": {"HSE06": -1, "DD-r²SCAN": -3, "r²SCAN": -3}, "[1 1 0]": {"HSE06": -8, "DD-r²SCAN": -6, "r²SCAN": -4}, "[0 1 0]": {"HSE06": 40, "DD-r²SCAN": 41, "r²SCAN": 36}}}}, {"charge": -1, "net_spin_μB": 0, "structure_in_HSE06": {"point_group_within_0.1_Å": "2", "in_words": "One B has 4 O at 1.47 Å, and lies on a site of Si, which in the perfect crystal has 4 neighbours at a mean 1.61 Å.", "nearest_atoms_Å": ["B 0.00 0.00 0.00", "O -0.87 1.01 0.61", "O -0.86 -1.01 -0.62", "O 0.86 0.61 -1.03", "O 0.85 -0.61 1.04"]}, "Bader_charges_and_volumes_in_HSE06": "B +2.47 e and 1.1 Å³", "elastic_dipole_eV": {"HSE06": [-1.2, -4.2, -4.0, -0.1, 0.0, 0.0], "DD-r²SCAN": [-1.1, -4.3, -4.3, -0.1, 0.0, 0.0], "r²SCAN": [-1.3, -4.3, -4.5, -0.1, 0.0, 0.0]}, "relaxation_volume_Å3": {"HSE06": -15.4, "DD-r²SCAN": -14.1, "r²SCAN": -13.7}, "relaxation_volume_with_the_Fermi_level_at_the_conduction_band_Å3": {"HSE06": -32.3, "DD-r²SCAN": -34.8, "r²SCAN": -28.6}, "slopes_of_the_formation_energy": {"meV_per_%_of_biaxial_strain": {"(0 0 1)": {"HSE06": 48, "DD-r²SCAN": 47, "r²SCAN": 46}}, "meV_per_%_of_strain_under_uniaxial_stress": {"[1 0 0]": {"HSE06": 7, "DD-r²SCAN": 1, "r²SCAN": 1}, "[1 1 0], [0 1 0]": {"HSE06": 31, "DD-r²SCAN": 30, "r²SCAN": 28}}}}], "levels": [{"transition": "(0/-1)", "above_the_valence_band_eV": {"HSE06": 1.96, "DD-r²SCAN": 3.8, "r²SCAN": 1.08}, "growth_of_its_distance_from_the_valence_band_meV_per_GPa": {"HSE06": -59, "DD-r²SCAN": -51, "r²SCAN": -51}, "growth_of_its_distance_from_the_conduction_band_meV_per_GPa": {"HSE06": 164, "DD-r²SCAN": 180, "r²SCAN": 144}}], "agreement_of_the_methods": "Each of the defect's volumes and slopes has 3 methods. Of the 9 that aren't close to zero, they agree on every sign, and their range is a median 12% of the largest size. They agree on the order of the charges' volumes.", "series_in_HSE06": {"hydrostatic_pressure": {"volume_change_%": [-1.5, 0.0, 1.5], "pressure_GPa": [0.52, 0.0, -0.45], "band_gap_eV": [7.754, 7.702, 7.649], "charge_0": {"change_in_formation_energy_meV": [-18, 0, 18], "mean_distance_from_B_to_its_3_nearest_O_Å": [1.369, 1.369, 1.369]}, "charge_-1": {"change_in_formation_energy_meV": [-45, 0, 41], "mean_distance_from_B_to_its_4_nearest_O_Å": [1.469, 1.47, 1.47]}, "(0/-1)_above_the_valence_band_eV": [1.932, 1.959, 1.981]}, "biaxial_strain_on_(0 0 1)": {"strain_%": [-2.0, -1.0, 0.0, 1.0, 2.0], "stress_GPa": [-1.82, -0.88, 0.0, 0.78, 1.53], "volume_change_per_unit_strain": 1.85, "band_gap_eV": [7.834, 7.768, 7.702, 7.633, 7.55], "rise_of_the_valence_top_beyond_its_mean_slope_meV": [-1, -1, 0, 4, 21], "charge_0": {"change_in_formation_energy_meV": [-50, -24, 0, 22, 44], "mean_distance_from_B_to_its_3_nearest_O_Å": [1.368, 1.368, 1.369, 1.369, 1.37]}, "charge_-1": {"change_in_formation_energy_meV": [-94, -47, 0, 42, 72], "mean_distance_from_B_to_its_4_nearest_O_Å": [1.468, 1.469, 1.47, 1.47, 1.471]}, "(0/-1)_above_the_valence_band_eV": [1.916, 1.936, 1.959, 1.979, 1.986]}, "uniaxial_stress_along_[1 0 0]_unless_another_is_named": {"strain_%": [-1.0, 0.0, 1.0], "stress_GPa": [-0.8, 0.0, 0.8], "volume_change_per_unit_strain": 0.89, "band_gap_eV": [7.733, 7.702, 7.657], "rise_of_the_valence_top_beyond_its_mean_slope_meV": [0, 0, 13], "charge_0": {"direction": ["[0 1 0]", null, "[1 1 0]"], "change_in_formation_energy_meV": [-40, 0, -11], "mean_distance_from_B_to_its_3_nearest_O_Å": [1.368, 1.369, 1.368]}, "charge_-1": {"direction": ["[1 1 0]", null, "[1 0 0]"], "change_in_formation_energy_meV": [-29, 0, -6], "mean_distance_from_B_to_its_4_nearest_O_Å": [1.469, 1.47, 1.47]}, "(0/-1)_above_the_valence_band_eV": [1.969, 1.959, 1.964]}}, "run_times": ["HSE06 relaxation and search for lower states of the perfect supercell, in the DFT code (144 atoms): 24 s on one H200.", "HSE06 relaxation and search for lower states, in the DFT code, 2 runs (144 atoms): 22 to 31 s each on one H200.", "HSE06 relaxations and searches for lower states under strain of the perfect supercell, in the DFT code, 2 runs (144 atoms): 36 to 37 s each on one H100.", "HSE06 relaxations and searches for lower states under strain of the perfect supercell, in the DFT code, 3 runs (144 atoms): 38 to 68 s each on one H200.", "HSE06 relaxations and searches for lower states under strain, in the DFT code, 2 runs (144 atoms): 139 to 190 s each on one H200.", "HSE06 relaxation and search for lower states, in the DFT code (144 atoms): 30 s on one H100.", "DD-r²SCAN relaxation and search for lower states of the perfect supercell, in the DFT code (144 atoms): 47 s on one H200.", "DD-r²SCAN relaxation and search for lower states, in the DFT code, 2 runs (144 atoms): 33 to 54 s each on one H200.", "r²SCAN relaxation and search for lower states of the perfect supercell, in the DFT code (144 atoms): 97 s on 8 vCPUs (AMD EPYC).", "r²SCAN relaxation and search for lower states, in the DFT code, 2 runs (144 atoms): 84 to 193 s each on 8 vCPUs (AMD EPYC)."]}